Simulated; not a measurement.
{"material": "Fm-3m PaAs(100) on Cmc2₁ SrBi₂Ta₂O₉(100)", "family": "metals on semiconductors and insulators", "design": {"substrate": "SrBi2Ta2O9", "film": "PaAs", "fit": 1}, "method": "One abrupt interface between two stoichiometric slabs in vacuum, at 0 K, with the film strained to the substrate. Indices are on the axes of each space group's standard setting. Each crystal was relaxed beforehand in r²SCAN+rVV10 in VASP. The learned potential PET-MAD ranked its faces and endings, and with D3 chose the arrangement, and but for magnetic metals and some other magnets set the film's thinning and inner displacements and each slab's far face, which DFT holds as they are. r²SCAN+rVV10 in our DFT code (PAW, 480 eV, dipole correction) relaxed up to 6 Å on each side of the interface, and the same atoms of each slab alone, for up to three pairs of endings. The values are those of the pair with the highest work of separation less the cost of its two cuts, which is the potential's less what the bare slabs gain in DFT. Band edges are those of the unstrained bulk crystals in HSE06, plus any spin–orbit shift from r²SCAN in VASP, lined up by the atoms' potentials in each slab's middle, and followed to the interface along any field there.", "check_against_measurements": {"summary": "The barriers were compared with published measurements on 249 pairs, whatever face was measured and with a pair's two barriers related by its measured gap, and were 0.45 eV off for electrons and 0.53 for holes (root mean square), with the largest misses on wide gaps. Their differences between two substrates under one metal beat predicting none, though for electrons only narrowly without the gaps of over 5 eV, but those between two metals on one substrate didn't: they were 0.44 eV off against 0.38, though 70% of those measured at 0.2 eV or more had the right sign. The works were compared with those of 62 pairs, mostly from liquid drops on ceramics or glass and then raised by 28% (the median by which the solid metals' calculated surface energies exceed their liquids' measured surface tensions), and were 0.76 J/m² too high on average, most of all on nitrides, SiC and diamond, and their differences were worse than predicting none (1.04 against 0.54 J/m²). The dipole is unchecked. Where two metals' barriers were calculated to differ by 0.65 eV or more, the measured difference was typically a third of that, so a ranking of metals is the calculation's, and may not hold in real contacts. The 25 electron barriers that were calculated at 0.6 eV or less, with 1.5 eV or more for holes, were 0.5 eV too low on average. About a fifth of the library was added after this comparison: most of its magnets, ordered alloys and semimetals, every crystal of over 24 atoms, and those with Pr, Nd or a noble gas. Eleven electron barriers with those metals, seven of them Cr's, were then 0.77 eV off, or 0.43 without Cr on BN, which was 2.2 eV too low. Three more were stopped unfinished.", "properties": {"electron barrier": {"bar": "missed, with an error in a change of substrate of 0.63 eV, against a bar of 0.40 and 1.31 for predicting no change", "least_change_taken_as_resolved": "0.65 eV"}, "hole barrier": {"bar": "missed, with an error in a change of substrate of 0.80 eV, against a bar of 0.40 and 1.71 for predicting no change", "least_change_taken_as_resolved": "0.8 eV"}}, "failed": {"a barrier's change between two metals on one substrate": "an error of 0.44 eV, against a bar of 0.40 and 0.38 for predicting no change", "work of separation": "an error in a change of 1.04 J/m², against a bar of 0.45 and 0.54 for predicting no change"}}, "known_limit": "Against measurements of liquid metals on crystals with a gap, this method's works of separation did worse than predicting no change. They are those of ideal, clean faces, and can be many times the measured ones, above all on diamond, SiC and nitrides. Our DFT code often warns that a k-mesh, which is shifted off Γ, lacks the crystal's symmetry. For 107 bulk crystals with that warning, the HSE06 gaps were within 0.1 eV of VASP's. Its effect on the slabs is untested.", "warnings": ["Only those faces of SrBi₂Ta₂O₉ that have small cells were tried, so it may have one of lower energy.", "Nothing tests how far the two crystals would react in time, or whether this interface could be grown. Other faces, endings or oxygen contents can give very different values."], "caution": "Some of these results are doubtful; see the notes after them.", "substrate": {"formula": "SrBi2Ta2O9", "space_group": "Cmc2_1", "lattice_lengths_A": [24.755, 5.533, 5.518], "face": "(100)", "cells_in_the_ending": 1, "outer_planes_before_relaxing": "O₂, Bi₂ at 1.3 Å, O₂ at 2.3 Å (the cut goes through a plane of O₄, and leaves it partly filled, with O₂)", "on_the_relaxed_bare_face": "each element's outermost atom lies at a depth of 0.0 Å for O, 1.1 Å for Bi, 4.2 Å for Ta and 6.3 Å for Sr", "hse06_gap_eV": 3.74, "r2scan_rvv10_gap_without_spin_orbit_coupling_eV": 2.9, "spin_orbit_coupling_included": true, "bare_ionisation_energy_eV": 8.6, "bare_electron_affinity_eV": 4.87}, "film": {"formula": "PaAs", "space_group": "Fm-3m", "lattice_lengths_A": [5.767, 5.767, 5.767], "face": "(100)", "cells_in_the_ending": 1, "outer_planes_before_relaxing": "PaAs, PaAs at 2.9 Å", "on_the_relaxed_bare_face": "each element's outermost atom lies at a depth of 0.0 Å for As and 0.5 Å for Pa", "note": "The lattice lengths are the unstrained crystal's, and the bare levels the strained film's.", "bare_work_function_eV": 3.48}, "fit": "2 cells of PaAs(100) on 1 of SrBi₂Ta₂O₉(100), with [010] along [001], in 30.5 Å² and 72 atoms; the film is strained by −4.1% and −4.3% in the plane and +1.1% along its normal", "values": {"electron_barrier_eV": 0.29, "hole_barrier_eV": 3.44, "work_of_separation_J_per_m2": 2.64, "shortest_distance_across_A": 2.02, "interface_dipole_eV": -1.67}, "standard_errors": {"electron_barrier_eV": 0.2, "hole_barrier_eV": 0.2, "interface_dipole_eV": 0.2}, "definitions": {"electron_barrier_eV": "The substrate's conduction edge less the Fermi level.", "hole_barrier_eV": "The Fermi level less the substrate's valence edge.", "work_of_separation_J_per_m2": "The energy to part the interface into two relaxed slabs, with the film still strained.", "shortest_distance_across_A": "The shortest distance between an atom of the substrate and one of the film.", "interface_dipole_eV": "How far joining raises the film's levels against the substrate's, from where a common vacuum level puts them.", "standard_errors": "Rough allowances for tied endings, a field in a slab, charge in r²SCAN's bands or a semimetal's gap on the k-mesh. They aren't statistical, and leave out the method's own error."}, "search": ["the learned potential PET-MAD, with D3's dispersion, relaxed 32 placings, and has a work of separation of 3.03 J/m² for this one", "SrBi₂Ta₂O₉ ends, before relaxing and in one cell of its face, in O₂, Bi₂ at 1.3 Å, O₂ at 2.3 Å (the cut goes through a plane of O₄, and leaves it partly filled, with O₂)", "PaAs ends, before relaxing and in one cell of its face, in PaAs, PaAs at 2.9 Å"], "other_endings": [], "bonding": "shortest distance across 2.02 Å (Pa–O, the film's atom first); contacts within 1.17 times their covalent radii and 0.7 Å of both atoms' shortest: Pa–O 6.6 per nm² at 2.02 Å", "structure": {"cell_A": [[5.518, 0.0, 0.0], [0.0, 5.533, 0.0], [0.0, 0.0, 50.4]], "symbols": "O O Bi Bi O O Ta Ta O O O O Sr Sr O O O O O O Ta Ta O O Bi Bi O O O O Bi Bi O O Ta Ta O O O O Sr Sr O O O O Ta Ta O O O O Bi Bi O O Pa As Pa As Pa As Pa As Pa As Pa As Pa As Pa As", "substrate_atoms": 56, "positions_from_the_learned_potential_A": [[1.39, 0.34, 6.99], [4.15, 5.21, 6.99], [5.3, 0.95, 8.1], [2.54, 4.6, 8.09], [2.87, 0.78, 9.4], [0.11, 4.76, 9.4], [2.83, 1.35, 11.2], [0.07, 4.18, 11.2], [4.29, 2.71, 11.14], [1.53, 2.82, 11.15], [1.44, 0.04, 11.66], [4.2, 5.49, 11.66], [2.79, 4.14, 13.28], [0.03, 1.39, 13.28], [0.13, 3.92, 13.28], [2.89, 1.61, 13.28], [4.17, 5.45, 14.99], [1.41, 0.08, 14.99], [1.6, 2.88, 15.38], [4.36, 2.65, 15.38], [0.07, 4.16, 15.38], [2.83, 1.37, 15.38], [0.15, 4.5, 17.23], [2.91, 1.03, 17.23], [2.55, 4.32, 18.22], [5.3, 1.22, 18.22], [1.3, 2.82, 19.44], [4.06, 2.71, 19.44], [4.06, 5.48, 19.5], [1.3, 0.05, 19.5], [5.3, 3.98, 20.71], [2.55, 1.55, 20.71], [2.91, 3.8, 21.71], [0.15, 1.73, 21.71], [2.83, 4.14, 23.56], [0.07, 1.39, 23.56], [4.36, 5.42, 23.56], [1.6, 0.12, 23.56], [1.41, 2.85, 23.94], [4.17, 2.68, 23.94], [2.79, 1.37, 25.66], [0.03, 4.16, 25.66], [0.13, 1.16, 25.66], [2.89, 4.38, 25.66], [4.2, 2.72, 27.37], [1.44, 2.8, 27.36], [0.1, 1.4, 27.72], [2.83, 4.14, 27.72], [1.51, 0.03, 27.62], [4.29, 5.47, 27.84], [0.22, 1.63, 29.61], [2.73, 3.91, 29.61], [1.25, 3.02, 31.03], [4.44, 5.34, 30.77], [3.24, 4.17, 32.39], [0.08, 1.01, 32.39], [0.28, 3.94, 42.91], [0.28, 1.18, 43.41], [0.29, 1.19, 40.34], [0.29, 3.96, 40.14], [0.3, 3.95, 37.31], [0.29, 1.19, 37.35], [0.27, 1.16, 34.33], [0.33, 3.92, 34.39], [3.04, 1.18, 42.91], [3.04, 3.94, 43.41], [3.05, 3.96, 40.34], [3.05, 1.19, 40.14], [3.05, 1.19, 37.31], [3.05, 3.95, 37.35], [3.08, 3.98, 34.34], [3.02, 1.22, 34.41]], "relaxed_positions_A": [[1.39, 0.34, 6.99], [4.15, 5.21, 6.99], [5.3, 0.95, 8.1], [2.54, 4.6, 8.09], [2.87, 0.78, 9.4], [0.11, 4.76, 9.4], [2.83, 1.35, 11.2], [0.07, 4.18, 11.2], [4.29, 2.71, 11.14], [1.53, 2.82, 11.15], [1.44, 0.04, 11.66], [4.2, 5.49, 11.66], [2.79, 4.14, 13.28], [0.03, 1.39, 13.28], [0.13, 3.92, 13.28], [2.89, 1.61, 13.28], [4.17, 5.45, 14.99], [1.41, 0.08, 14.99], [1.6, 2.88, 15.38], [4.36, 2.65, 15.38], [0.07, 4.16, 15.38], [2.83, 1.37, 15.38], [0.15, 4.5, 17.23], [2.91, 1.03, 17.23], [2.55, 4.32, 18.22], [5.3, 1.22, 18.22], [1.3, 2.82, 19.44], [4.06, 2.71, 19.44], [4.06, 5.48, 19.5], [1.3, 0.05, 19.5], [5.3, 3.98, 20.71], [2.55, 1.55, 20.71], [2.91, 3.8, 21.71], [0.15, 1.73, 21.71], [2.83, 4.14, 23.56], [0.07, 1.39, 23.56], [4.36, 5.42, 23.56], [1.6, 0.12, 23.56], [1.41, 2.85, 23.94], [4.17, 2.68, 23.94], [2.79, 1.37, 25.66], [0.03, 4.16, 25.66], [0.13, 1.16, 25.66], [2.89, 4.38, 25.66], [4.2, 2.72, 27.37], [1.44, 2.8, 27.32], [0.1, 1.4, 27.74], [2.82, 4.13, 27.74], [1.53, 0.04, 27.63], [4.3, 5.47, 27.83], [0.24, 1.71, 29.59], [2.68, 3.86, 29.6], [1.26, 3.0, 31.08], [4.45, 5.31, 30.87], [3.28, 4.18, 32.4], [0.07, 0.98, 32.39], [0.3, 3.93, 42.97], [0.29, 1.16, 43.47], [0.31, 1.17, 40.4], [0.31, 3.94, 40.2], [0.31, 3.94, 37.37], [0.31, 1.17, 37.42], [0.26, 1.13, 34.4], [0.36, 3.89, 34.4], [3.06, 1.16, 42.97], [3.05, 3.93, 43.47], [3.07, 3.94, 40.4], [3.07, 1.18, 40.2], [3.07, 1.17, 37.38], [3.07, 3.94, 37.42], [3.12, 3.99, 34.4], [3.01, 1.23, 34.45]], "largest_force_eV_per_A": 0.074}, "notes_on_the_results": {"warnings": ["SrBi₂Ta₂O₉'s bare levels, and so the dipole, are those of its partly filled plane, and may be far from a real surface's. So may the line-up, where the crystals hardly bond.", "The Fermi level has reached r²SCAN's own conduction band, whose carriers hold it back, so the barriers are less sure. The edges are read just behind the relaxed atoms.", "The joined cell has rearranged, moving an atom of O in SrBi₂Ta₂O₉ by 3.9 Å, and another search could end elsewhere."]}, "run_times": ["structure search with the learned potential PET-MAD and D3 (72 atoms): 192 s on 16 vCPUs (AMD EPYC).", "r²SCAN+rVV10 potentials and edges of a bulk crystal in our DFT code (28 atoms): 16 s on 16 vCPUs (AMD EPYC).", "HSE06 band edges of a bulk crystal in our DFT code (28 atoms): 33 s on 60 vCPUs (AMD EPYC).", "r²SCAN+rVV10 relaxation of a slab in our DFT code, 2 runs (16 to 72 atoms): 76 to 1,283 s each on 16 vCPUs (Intel Xeon).", "r²SCAN+rVV10 single point of a slab in our DFT code, 2 runs (16 to 72 atoms): 68 to 1,029 s each on 16 vCPUs (Intel Xeon).", "r²SCAN+rVV10 relaxation of a slab in our DFT code (56 atoms): 109 s on 16 vCPUs (Intel Xeon).", "r²SCAN+rVV10 single point of a slab in our DFT code (56 atoms): 161 s on 16 vCPUs (Intel Xeon)."]}